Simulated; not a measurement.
{"property": "how strain changes a point defect's energies", "host": "crystalline InGaZnO4 with Ga and Zn ordered", "formula": "InGaZnO4", "defect": "Al on a site of Zn paired with N on a site of O", "symbol": "Al_Zn–N_O", "method": "Plane-wave PAW DFT, in a supercell of 168 sites with one k-point away from Γ, Gaussian smearing of 0.01 eV and no symmetry, at 0 K and without vibrations, dispersion or spin–orbit coupling. Each charge starts from its own lowest site, structure and spin, which a search of many sites, rebonded shapes and random moves had found in r²SCAN and HSE06, without strain and with an older build. HSE06 relaxed the atoms to 0.005 eV/Å without strain, and to 0.01 at each strain of the series. DD-r²SCAN and r²SCAN each moved the atoms again, without strain. Each method has its own lattice and elastic constants, and its cutoff's middle is 510 eV in HSE06, 570 eV in DD-r²SCAN and 570 eV in r²SCAN. DD-r²SCAN is a dielectric-dependent global hybrid on r²SCAN, whose 24.7% of exact exchange is the inverse of r²SCAN's optical permittivity. Each relaxed cell was searched for lower electronic states, with an open shell's net spin held. A strained one starts from the unstrained structure and magnetic order, so another form may come lower under strain. Dipoles come from the stress less the perfect supercell's, averaged over the defect's own symmetry. Charged formation energies have Kumagai and Oba's correction, with r²SCAN's static permittivity and its slope in the strain. Their dipoles take the band edge's own slope, in place of the program's estimated offset.", "known_error": "Against measurements, and as a share of their mean size, HSE06 missed the volumes of 12 dopants in Si, Ge, GaAs and diamond by 20% on average, the pressure shifts of 16 levels in Si, Ge, GaAs and InP by 19%, and the traceless dipoles of 6 defects in Si and diamond by 26%, with every clear sign right. Most of those levels' shifts are largely the band's own. No other host was checked, and so no oxide or nitride.", "definitions": "Strain and stress are positive in tension. The conventional cell's a lies along x and its b in the plane of x and y, and tensors are listed as xx, yy, zz, yz, xz and xy. The elastic dipole is minus the formation energy's slope in the strain, with the atoms' chemical potentials fixed. The relaxation volume is that energy's slope in the pressure, where 1 Å³ is 6.24 meV/GPa. It's the crystal's change of volume at a fixed number of sites. An atom's listed neighbours are only its nearest, and may leave out bonds that are over about a tenth longer. A charged defect's values depend on where its electrons go, and have the Fermi level tied to the valence band's top unless they name the conduction band. Where a strain splits either edge, dipoles and slopes take its mean, while the series takes the highest valence state and the lowest conduction one. Under biaxial strain the crystal is a film on the named plane with a free face, and under uniaxial stress a bar along the named direction with free sides, both by linear elasticity. The values hold only for the printed form and its copies under the host's symmetry. Any form on an unlike site or along an unlike bond wasn't strained, though it can lie close in energy and have slopes of the other sign.", "notes": ["By the search it can also take the charge +5, at which it wasn't strained.", "All the methods share a supercell and k-point that needn't have the host's symmetry. Where an unpaired electron has nearly equal orbitals to choose from, that can pick one or turn the dipole."], "host_crystal": {"space_group": "P2/m", "a_b_c_Å": {"HSE06": [5.751, 3.292, 8.862], "DD-r²SCAN": [5.718, 3.272, 8.774], "r²SCAN": [5.758, 3.296, 8.828]}, "β_in_HSE06_degrees": 103.1, "volume_per_atom_Å3": {"HSE06": 11.67, "DD-r²SCAN": 11.42, "r²SCAN": 11.65}, "bulk_modulus_GPa": {"HSE06": 171, "DD-r²SCAN": 189, "r²SCAN": 176}, "elastic_constants_in_HSE06_GPa": {"C11": 278, "C12": 146, "C13": 133, "C15": 8, "C22": 283, "C23": 132, "C25": -10, "C33": 206, "C35": 2, "C44": 73, "C46": -11, "C55": 71, "C66": 66}, "band_gap_eV": {"HSE06": 3.03, "DD-r²SCAN": 4.2, "r²SCAN": 1.79}, "gap_under_pressure_meV_per_GPa": {"HSE06": 23.1, "DD-r²SCAN": 23.0, "r²SCAN": 19.7}, "dipole_to_add_per_unit_charge_for_the_conduction_band_in_HSE06_eV": [6.1, 8.3, 1.0, 0.0, 0.0, 0.0]}, "states": [{"charge": 1, "net_spin_μB": 1, "structure_in_HSE06": {"point_group_within_0.04_Å": "m", "in_words": "One N has 1 Al at 1.91 Å and 2 Ga at 1.96 Å, and lies 0.19 Å from a site of O, which in the perfect crystal has 4 neighbours at a mean 2.04 Å. One Al has 3 O at 1.78 to 1.84 Å and 1 N at 1.91 Å, and lies on a site of Zn, which in the perfect crystal has 5 neighbours at a mean 2.06 Å. The largest moments, in μB, are 0.74 on N.", "nearest_atoms_Å": ["N 0.94 0.00 0.10", "Al -0.95 0.00 -0.10", "O -1.85 -1.52 0.15", "O -1.85 1.52 0.14", "O -0.83 0.00 -1.94", "Ga 1.99 -1.66 -0.02", "Ga 1.99 1.66 -0.02"]}, "Bader_charges_and_volumes_in_HSE06": "N -1.38 e and 15.0 Å³; Al +2.56 e and 3.5 Å³; the perfect host's Ga +1.99 e and 8.0 Å³; the perfect host's In +1.98 e and 11.6 Å³; the perfect host's O -1.33 e and 13.1 Å³; the perfect host's Zn +1.35 e and 9.8 Å³", "elastic_dipole_eV": {"HSE06": [-3.3, -4.6, 2.5, 0.0, 1.0, 0.0], "DD-r²SCAN": [-3.2, -4.4, 3.1, 0.0, 0.9, 0.0], "r²SCAN": [-2.8, -3.8, 2.6, 0.0, 0.6, 0.0]}, "relaxation_volume_Å3": {"HSE06": -0.5, "DD-r²SCAN": -0.3, "r²SCAN": -0.5}, "relaxation_volume_with_the_Fermi_level_at_the_conduction_band_Å3": {"HSE06": 3.1, "DD-r²SCAN": 3.3, "r²SCAN": 2.7}, "slopes_of_the_formation_energy": {"meV_per_%_of_biaxial_strain": {"(0 0 1)": {"HSE06": 110, "DD-r²SCAN": 114, "r²SCAN": 99}}, "meV_per_%_of_strain_under_uniaxial_stress": {"[1 0 0]": {"HSE06": 31, "DD-r²SCAN": 31, "r²SCAN": 27}}}}, {"charge": 0, "net_spin_μB": 0, "structure_in_HSE06": {"point_group_within_0.1_Å": "m", "in_words": "One Al has 4 O at 1.82 to 1.95 Å and 1 N at 2.00 Å, and lies on a site of Zn, which in the perfect crystal has 5 neighbours at a mean 2.06 Å. One N has 2 Ga at 1.89 Å, 1 Zn at 1.96 Å and 1 Al at 2.00 Å, and lies 0.26 Å from a site of O, which in the perfect crystal has 4 neighbours at a mean 2.04 Å. The host's other largest moves are O by 0.34 Å and O by 0.34 Å.", "nearest_atoms_Å": ["Al 0.03 0.00 -0.99", "N -0.03 0.00 1.01", "O -0.92 -1.55 -1.02", "O -0.92 1.55 -1.02", "O 1.91 0.00 -0.96", "Ga -0.90 -1.57 1.58", "Ga -0.90 1.57 1.58", "O 0.11 0.00 -2.94", "Zn 1.84 0.00 1.60"]}, "Bader_charges_and_volumes_in_HSE06": "Al +2.56 e and 3.5 Å³; N -1.77 e and 14.6 Å³", "elastic_dipole_eV": {"HSE06": [-5.9, -5.8, -3.8, 0.0, 1.3, 0.0], "DD-r²SCAN": [-6.0, -5.9, -3.2, 0.0, 1.4, 0.0], "r²SCAN": [-5.7, -5.6, -2.9, 0.0, 1.3, 0.0]}, "relaxation_volume_Å3": {"HSE06": -4.5, "DD-r²SCAN": -3.9, "r²SCAN": -4.0}, "slopes_of_the_formation_energy": {"meV_per_%_of_biaxial_strain": {"(0 0 1)": {"HSE06": 66, "DD-r²SCAN": 78, "r²SCAN": 76}}, "meV_per_%_of_strain_under_uniaxial_stress": {"[1 0 0]": {"HSE06": 26, "DD-r²SCAN": 28, "r²SCAN": 28}}}}], "levels": [{"transition": "(+1/0)", "notes": ["These charges' lowest forms are different centres, on unlike sites, along unlike axes or with their parts exchanged. So this level and its shifts hold only if the defect can move from one to the other."], "above_the_valence_band_eV": {"HSE06": 1.38, "DD-r²SCAN": 2.03, "r²SCAN": 0.51}, "growth_of_its_distance_from_the_valence_band_meV_per_GPa": {"HSE06": -25, "DD-r²SCAN": -22, "r²SCAN": -22}, "growth_of_its_distance_from_the_conduction_band_meV_per_GPa": {"HSE06": 48, "DD-r²SCAN": 45, "r²SCAN": 42}}], "agreement_of_the_methods": "Each of the defect's volumes and slopes has 3 methods. Of the 8 that aren't close to zero, they agree on every sign, and their range is a median 13% of the largest size. They agree on the order of the charges' volumes.", "series_in_HSE06": {"hydrostatic_pressure": {"volume_change_%": [-1.5, 0.0, 1.5], "pressure_GPa": [2.68, 0.0, -2.45], "band_gap_eV": [3.092, 3.032, 2.974], "charge_+1": {"change_in_formation_energy_meV": [-11, 0, 7], "the_same_at_the_conduction_band_meV": [49, 0, -52], "mean_distance_from_N_to_its_1_nearest_Al_Å": [1.898, 1.907, 1.916], "mean_distance_from_Al_to_its_3_nearest_O_Å": [1.803, 1.805, 1.804]}, "charge_0": {"change_in_formation_energy_meV": [-72, 0, 72], "mean_distance_from_Al_to_its_4_nearest_O_Å": [1.858, 1.867, 1.877], "mean_distance_from_N_to_its_2_nearest_Ga_Å": [1.877, 1.887, 1.896]}, "(+1/0)_between_different_centres_above_the_valence_band_eV": [1.316, 1.377, 1.442]}, "biaxial_strain_on_(0 0 1)": {"strain_%": [-2.0, -1.0, 0.0, 1.0, 2.0], "stress_GPa": [-5.47, -2.64, 0.0, 2.47, 4.77], "volume_change_per_unit_strain": 0.71, "band_gap_eV": [3.303, 3.166, 3.032, 2.904, 2.783], "rise_of_the_valence_top_beyond_its_mean_slope_meV": [0, 0, 0, -1, -5], "charge_+1": {"change_in_formation_energy_meV": [-230, -113, 0, 104, 196], "the_same_at_the_conduction_band_meV": [40, 20, 0, -25, -54], "mean_distance_from_N_to_its_1_nearest_Al_Å": [1.88, 1.893, 1.907, 1.921, 1.933], "mean_distance_from_Al_to_its_3_nearest_O_Å": [1.776, 1.79, 1.805, 1.818, 1.828]}, "charge_0": {"change_in_formation_energy_meV": [-119, -63, 0, 69, 141], "mean_distance_from_Al_to_its_4_nearest_O_Å": [1.859, 1.863, 1.867, 1.873, 1.879], "mean_distance_from_N_to_its_2_nearest_Ga_Å": [1.875, 1.882, 1.887, 1.892, 1.898]}, "(+1/0)_between_different_centres_above_the_valence_band_eV": [1.488, 1.427, 1.377, 1.342, 1.322]}, "uniaxial_stress_along_[1 0 0]": {"strain_%": [-1.0, 0.0, 1.0], "stress_GPa": [-1.73, 0.0, 1.7], "volume_change_per_unit_strain": 0.24, "band_gap_eV": [3.063, 3.032, 3.002], "charge_+1": {"change_in_formation_energy_meV": [-32, 0, 31], "the_same_at_the_conduction_band_meV": [-1, 0, 1], "mean_distance_from_N_to_its_1_nearest_Al_Å": [1.899, 1.907, 1.915], "mean_distance_from_Al_to_its_3_nearest_O_Å": [1.801, 1.805, 1.809]}, "charge_0": {"change_in_formation_energy_meV": [-25, 0, 26], "mean_distance_from_Al_to_its_4_nearest_O_Å": [1.865, 1.867, 1.87], "mean_distance_from_N_to_its_2_nearest_Ga_Å": [1.886, 1.887, 1.888]}, "(+1/0)_between_different_centres_above_the_valence_band_eV": [1.383, 1.377, 1.372]}}, "run_times": ["HSE06 relaxation and search for lower states of the perfect supercell, in the DFT code (168 atoms): 39 s on one H100.", "HSE06 relaxation and search for lower states, in the DFT code, 2 runs (168 atoms): 34 to 36 s each on one H200.", "HSE06 relaxations and searches for lower states under strain of the perfect supercell, in the DFT code, 3 runs (168 atoms): 62 to 110 s each on one H200.", "HSE06 relaxations and searches for lower states under strain, in the DFT code, 2 runs (168 atoms): 199 to 218 s each on one H200.", "DD-r²SCAN relaxation and search for lower states of the perfect supercell, in the DFT code (168 atoms): 48 s on one H200.", "DD-r²SCAN relaxation and search for lower states, in the DFT code, 2 runs (168 atoms): 42 to 43 s each on one H200.", "r²SCAN relaxation and search for lower states of the perfect supercell, in the DFT code (168 atoms): 88 s on 16 vCPUs (AMD EPYC).", "r²SCAN relaxation and search for lower states, in the DFT code, 2 runs (168 atoms): 115 to 212 s each on 16 vCPUs (AMD EPYC)."]}